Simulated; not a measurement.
{"material": "P6₃/mmc Ru(10-10) on F-43m SiC(110)", "family": "metals on semiconductors and insulators", "design": {"substrate": "SiC", "film": "Ru", "fit": 1}, "method": "One abrupt interface between two stoichiometric slabs in vacuum, at 0 K, with the film strained to the substrate. Indices are on the axes of each space group's standard setting. Each crystal was relaxed beforehand in r²SCAN+rVV10 in VASP. The learned potential PET-MAD ranked its faces and endings, and with D3 chose the arrangement, and but for magnetic metals and some other magnets set the film's thinning and inner displacements and each slab's far face, which DFT holds as they are. r²SCAN+rVV10 in our DFT code (PAW, 480 eV, dipole correction) relaxed up to 6 Å on each side of the interface, and the same atoms of each slab alone, for up to three pairs of endings. The values are those of the pair with the highest work of separation less the cost of its two cuts, which is the potential's less what the bare slabs gain in DFT. Band edges are those of the unstrained bulk crystals in HSE06, plus any spin–orbit shift from r²SCAN in VASP, lined up by the atoms' potentials in each slab's middle, and followed to the interface along any field there.", "check_against_measurements": {"summary": "The barriers were compared with published measurements on 249 pairs, whatever face was measured and with a pair's two barriers related by its measured gap, and were 0.45 eV off for electrons and 0.53 for holes (root mean square), with the largest misses on wide gaps. Their differences between two substrates under one metal beat predicting none, though for electrons only narrowly without the gaps of over 5 eV, but those between two metals on one substrate didn't: they were 0.44 eV off against 0.38, though 70% of those measured at 0.2 eV or more had the right sign. The works were compared with those of 62 pairs, mostly from liquid drops on ceramics or glass and then raised by 28% (the median by which the solid metals' calculated surface energies exceed their liquids' measured surface tensions), and were 0.76 J/m² too high on average, most of all on nitrides, SiC and diamond, and their differences were worse than predicting none (1.04 against 0.54 J/m²). The dipole is unchecked. Where two metals' barriers were calculated to differ by 0.65 eV or more, the measured difference was typically a third of that, so a ranking of metals is the calculation's, and may not hold in real contacts. The 25 electron barriers that were calculated at 0.6 eV or less, with 1.5 eV or more for holes, were 0.5 eV too low on average. About a fifth of the library was added after this comparison: most of its magnets, ordered alloys and semimetals, every crystal of over 24 atoms, and those with Pr, Nd or a noble gas. Eleven electron barriers with those metals, seven of them Cr's, were then 0.77 eV off, or 0.43 without Cr on BN, which was 2.2 eV too low. Three more were stopped unfinished.", "properties": {"electron barrier": {"bar": "missed, with an error in a change of substrate of 0.63 eV, against a bar of 0.40 and 1.31 for predicting no change", "least_change_taken_as_resolved": "0.65 eV"}, "hole barrier": {"bar": "missed, with an error in a change of substrate of 0.80 eV, against a bar of 0.40 and 1.71 for predicting no change", "least_change_taken_as_resolved": "0.8 eV"}}, "failed": {"a barrier's change between two metals on one substrate": "an error of 0.44 eV, against a bar of 0.40 and 0.38 for predicting no change", "work of separation": "an error in a change of 1.04 J/m², against a bar of 0.45 and 0.54 for predicting no change"}}, "known_limit": "Against measurements of liquid metals on crystals with a gap, this method's works of separation did worse than predicting no change. They are those of ideal, clean faces, and can be many times the measured ones, above all on diamond, SiC and nitrides. Our DFT code often warns that a k-mesh, which is shifted off Γ, lacks the crystal's symmetry. For 107 bulk crystals with that warning, the HSE06 gaps were within 0.1 eV of VASP's. Its effect on the slabs is untested.", "warnings": ["Nothing tests how far the two crystals would react in time, or whether this interface could be grown. Other faces, endings or oxygen contents can give very different values."], "caution": "Some of these results are doubtful; see the notes after them.", "substrate": {"formula": "SiC", "space_group": "F-43m", "lattice_lengths_A": [4.35, 4.35, 4.35], "face": "(110)", "cells_in_the_ending": 1, "outer_planes_before_relaxing": "SiC, SiC at 1.5 Å", "on_the_relaxed_bare_face": "each element's outermost atom lies at a depth of 0.0 Å for C and 0.2 Å for Si", "hse06_gap_eV": 2.22, "r2scan_rvv10_gap_without_spin_orbit_coupling_eV": 1.68, "spin_orbit_coupling_included": false, "bare_ionisation_energy_eV": 6.72, "bare_electron_affinity_eV": 4.5}, "film": {"formula": "Ru", "space_group": "P6_3/mmc", "lattice_lengths_A": [2.699, 2.699, 4.267], "face": "(10-10)", "cells_in_the_ending": 1, "outer_planes_before_relaxing": "Ru, Ru at 0.8 Å, Ru at 2.3 Å", "note": "The lattice lengths are the unstrained crystal's, and the bare levels the strained film's.", "bare_work_function_eV": 4.87}, "fit": "8 cells of Ru(10-10) on 7 of SiC(110), with [1-21-1] along [1-1-4], in 93.7 Å² and 248 atoms; the film is strained by +1.9% and −0.3% in the plane and −0.4% along its normal", "values": {"electron_barrier_eV": 0.77, "hole_barrier_eV": 1.45, "work_of_separation_J_per_m2": 3.94, "shortest_distance_across_A": 1.99, "interface_dipole_eV": -0.4}, "standard_errors": {}, "definitions": {"electron_barrier_eV": "The substrate's conduction edge less the Fermi level.", "hole_barrier_eV": "The Fermi level less the substrate's valence edge.", "work_of_separation_J_per_m2": "The energy to part the interface into two relaxed slabs, with the film still strained.", "shortest_distance_across_A": "The shortest distance between an atom of the substrate and one of the film.", "interface_dipole_eV": "How far joining raises the film's levels against the substrate's, from where a common vacuum level puts them."}, "search": ["the learned potential PET-MAD, with D3's dispersion, relaxed 32 placings, and has a work of separation of 3.82 J/m² for this one", "SiC ends, before relaxing and in one cell of its face, in SiC, SiC at 1.5 Å", "Ru ends, before relaxing and in one cell of its face, in Ru, Ru at 0.8 Å, Ru at 2.3 Å"], "other_endings": [], "bonding": "shortest distance across 1.99 Å (Ru–C, the film's atom first); contacts within 1.17 times their covalent radii and 0.7 Å of both atoms' shortest: Ru–C 11.7 per nm² at 1.99–2.58 Å, Ru–Si 17.1 per nm² at 2.26–2.91 Å", "structure": {"cell_A": [[3.076, 8.701, 0.0], [-9.228, 4.35, 0.0], [0.0, 0.0, 43.2]], "symbols": "Si C Si C Si C Si C Si C Si C Si C Si C Si C Si C Si C Si C Si C Si C Si C Si C Si C Si C Si C Si C Si C Si C Si C Si C Si C Si C Si C Si C Si C Si C Si C Si C Si C Si C Si C Si C Si C Si C Si C Si C Si C Si C Si C Si C Si C Si C Si C Si C Si C Si C Si C Si C Si C Si C Si C Si C Si C Si C Si C Si C Si C Si C Si C Si C Si C Si C Si C Si C Si C Si C Si C Si C Si C Si C Si C Si C Si C Si C Si C Si C Si C Si C Si C Si C Ru Ru Ru Ru Ru Ru Ru Ru Ru Ru Ru Ru Ru Ru Ru Ru Ru Ru Ru Ru Ru Ru Ru Ru Ru Ru Ru Ru Ru Ru Ru Ru Ru Ru Ru Ru Ru Ru Ru Ru Ru Ru Ru Ru Ru Ru Ru Ru Ru Ru Ru Ru Ru Ru Ru Ru Ru Ru Ru Ru Ru Ru Ru Ru Ru Ru Ru Ru Ru Ru Ru Ru Ru Ru Ru Ru Ru Ru Ru Ru", "substrate_atoms": 168, "positions_from_the_learned_potential_A": [[-4.62, 6.3, 7.6], [-6.15, 5.48, 7.36], [-6.15, 4.35, 8.83], [-4.62, 7.64, 8.87], [-4.62, 6.52, 10.44], [-6.15, 5.43, 10.41], [-6.15, 4.35, 11.95], [-4.62, 7.62, 11.96], [-4.61, 6.53, 13.49], [-6.15, 5.44, 13.49], [-6.15, 4.35, 15.03], [-4.61, 7.61, 15.03], [-4.61, 6.53, 16.57], [-6.15, 5.44, 16.57], [-6.15, 4.35, 18.1], [-4.61, 7.61, 18.1], [-4.61, 6.53, 19.64], [-6.15, 5.44, 19.63], [-6.13, 4.35, 21.14], [-4.61, 7.63, 21.17], [-4.59, 6.55, 22.73], [-6.12, 5.46, 22.65], [-6.06, 4.33, 24.1], [-4.55, 7.7, 24.2], [-4.62, 10.65, 7.6], [-6.15, 9.83, 7.36], [-6.15, 8.7, 8.83], [-4.62, 11.99, 8.87], [-4.62, 10.87, 10.44], [-6.15, 9.79, 10.41], [-6.15, 8.7, 11.95], [-4.62, 11.97, 11.96], [-4.61, 10.88, 13.49], [-6.15, 9.79, 13.49], [-6.15, 8.7, 15.03], [-4.61, 11.96, 15.03], [-4.61, 10.88, 16.57], [-6.15, 9.79, 16.57], [-6.15, 8.7, 18.1], [-4.61, 11.96, 18.1], [-4.62, 10.88, 19.64], [-6.15, 9.79, 19.64], [-6.16, 8.71, 21.19], [-4.61, 11.99, 21.17], [-4.62, 10.92, 22.71], [-6.14, 9.83, 22.71], [-6.14, 8.72, 24.26], [-4.54, 11.92, 24.3], [-1.54, 6.3, 7.6], [-3.08, 5.48, 7.36], [-3.08, 4.35, 8.83], [-1.54, 7.64, 8.87], [-1.54, 6.52, 10.44], [-3.08, 5.43, 10.41], [-3.08, 4.35, 11.95], [-1.54, 7.62, 11.96], [-1.54, 6.53, 13.49], [-3.08, 5.44, 13.49], [-3.08, 4.35, 15.03], [-1.54, 7.61, 15.03], [-1.54, 6.53, 16.57], [-3.08, 5.44, 16.57], [-3.08, 4.35, 18.1], [-1.54, 7.61, 18.1], [-1.53, 6.53, 19.65], [-3.07, 5.44, 19.63], [-3.06, 4.35, 21.15], [-1.55, 7.61, 21.2], [-1.58, 6.53, 22.77], [-3.09, 5.46, 22.65], [-3.07, 4.31, 24.1], [-1.69, 7.65, 24.31], [-1.54, 10.65, 7.6], [-3.08, 9.83, 7.36], [-3.08, 8.7, 8.83], [-4.62, 3.29, 8.87], [-1.54, 10.87, 10.44], [-3.08, 9.79, 10.41], [-3.08, 8.7, 11.95], [-4.62, 3.27, 11.96], [-4.61, 2.18, 13.49], [-3.08, 9.79, 13.49], [-3.08, 8.7, 15.03], [-4.61, 3.26, 15.03], [-4.61, 2.18, 16.57], [-3.08, 9.79, 16.57], [-3.08, 8.7, 18.1], [-4.61, 3.26, 18.1], [-4.61, 2.17, 19.64], [-3.08, 9.8, 19.61], [-3.08, 8.71, 21.12], [-4.59, 3.27, 21.17], [-4.58, 2.19, 22.72], [-3.06, 9.9, 22.56], [-3.13, 8.88, 24.03], [-4.59, 3.26, 24.25], [-7.69, 6.3, 7.6], [-0.0, 1.13, 7.36], [-0.0, 0.0, 8.83], [-7.69, 7.64, 8.87], [-7.69, 6.52, 10.44], [-0.0, 1.08, 10.41], [-0.0, 0.0, 11.95], [-7.69, 7.62, 11.96], [-7.69, 6.53, 13.49], [0.0, 1.09, 13.49], [-9.23, 4.35, 15.03], [-7.69, 7.61, 15.03], [-7.69, 6.53, 16.57], [0.0, 1.09, 16.57], [-9.23, 4.35, 18.1], [-7.69, 7.61, 18.1], [-7.69, 6.53, 19.64], [-0.0, 1.08, 19.65], [3.07, 8.69, 21.19], [-7.7, 7.6, 21.17], [-7.68, 6.47, 22.7], [0.01, 1.03, 22.79], [-6.15, 12.98, 24.37], [-7.65, 7.62, 24.09], [1.53, 6.3, 7.6], [-0.0, 5.48, 7.36], [-0.0, 4.35, 8.83], [1.54, 7.64, 8.87], [1.54, 6.52, 10.44], [-0.0, 5.43, 10.41], [-0.0, 4.35, 11.95], [1.54, 7.62, 11.96], [1.54, 6.53, 13.49], [0.0, 5.44, 13.49], [0.0, 4.35, 15.03], [1.54, 7.61, 15.03], [1.54, 6.53, 16.57], [0.0, 5.44, 16.57], [0.0, 4.35, 18.1], [1.54, 7.61, 18.1], [1.53, 6.52, 19.65], [-0.0, 5.43, 19.65], [-0.01, 4.34, 21.19], [1.53, 7.6, 21.19], [1.51, 6.5, 22.73], [-0.04, 5.45, 22.72], [0.06, 4.33, 24.25], [1.49, 7.48, 24.28], [-1.54, 1.95, 7.6], [-0.0, 9.83, 7.36], [-0.0, 8.7, 8.83], [-1.54, 3.29, 8.87], [-1.54, 2.17, 10.44], [-0.0, 9.79, 10.41], [-0.0, 8.7, 11.95], [-1.54, 3.27, 11.96], [-1.54, 2.18, 13.49], [0.0, 9.79, 13.49], [0.0, 8.7, 15.03], [-1.54, 3.26, 15.03], [-1.54, 2.18, 16.57], [0.0, 9.79, 16.57], [0.0, 8.7, 18.1], [-1.54, 3.26, 18.1], [-1.54, 2.17, 19.65], [-0.0, 9.78, 19.64], [-0.0, 8.69, 21.18], [-1.53, 3.23, 21.19], [-1.52, 2.13, 22.76], [-0.0, 9.76, 22.73], [-0.12, 8.63, 24.23], [-1.52, 3.28, 24.2], [-0.1, 1.38, 35.84], [-7.4, 7.36, 35.19], [-0.29, 2.74, 33.67], [-7.6, 8.72, 32.91], [-0.1, 1.38, 31.32], [-7.41, 7.38, 30.59], [-0.28, 2.76, 29.04], [-7.61, 8.75, 28.27], [-0.11, 1.47, 26.77], [-7.4, 7.34, 26.07], [-4.72, 3.55, 35.84], [-2.79, 5.19, 35.19], [-4.9, 4.92, 33.67], [-2.99, 6.55, 32.91], [-4.72, 3.56, 31.32], [-2.8, 5.18, 30.57], [-4.9, 4.91, 28.97], [-3.01, 6.59, 28.32], [-4.73, 3.52, 26.56], [-2.71, 5.21, 26.17], [-5.87, 11.71, 35.84], [-7.02, 4.64, 35.19], [-9.13, 4.37, 33.67], [-7.22, 6.0, 32.91], [-5.87, 11.72, 31.32], [-7.01, 4.63, 30.57], [-9.14, 4.36, 28.99], [-7.21, 5.98, 28.31], [-5.84, 11.61, 26.8], [-7.18, 4.63, 26.03], [-1.26, 9.54, 35.84], [-2.41, 2.47, 35.19], [-4.52, 2.2, 33.67], [-2.6, 3.83, 32.91], [-1.25, 9.54, 31.32], [-2.42, 2.49, 30.6], [-4.54, 2.18, 28.98], [-2.62, 3.77, 28.23], [-1.23, 9.54, 26.71], [-2.39, 2.48, 25.95], [-5.49, 8.99, 35.84], [-3.56, 10.62, 35.19], [-5.67, 10.35, 33.67], [-6.83, 3.28, 32.91], [-5.48, 9.0, 31.32], [-3.55, 10.62, 30.57], [-5.66, 10.34, 29.03], [-6.79, 3.28, 28.26], [-5.51, 9.03, 26.7], [-3.6, 10.6, 25.8], [-0.87, 6.82, 35.84], [1.05, 8.45, 35.19], [-1.06, 8.18, 33.67], [-2.22, 1.11, 32.91], [-0.87, 6.82, 31.32], [1.05, 8.45, 30.57], [-1.06, 8.19, 28.98], [-2.22, 1.14, 28.3], [-0.87, 6.89, 26.68], [1.22, 8.49, 26.08], [-5.1, 6.27, 35.84], [-3.18, 7.91, 35.19], [-5.29, 7.63, 33.67], [-3.37, 9.27, 32.91], [-5.1, 6.28, 31.32], [-3.18, 7.92, 30.56], [-5.31, 7.64, 28.99], [-3.37, 9.25, 28.21], [-5.14, 6.23, 26.72], [-3.22, 7.79, 26.0], [-0.49, 4.1, 35.84], [1.44, 5.73, 35.19], [-0.68, 5.46, 33.67], [1.24, 7.09, 32.91], [-0.49, 4.1, 31.32], [1.43, 5.73, 30.58], [-0.7, 5.47, 28.98], [1.24, 7.07, 28.27], [-0.44, 4.13, 26.74], [1.41, 5.84, 25.85]], "relaxed_positions_A": [[-4.62, 6.3, 7.6], [-6.15, 5.48, 7.36], [-6.15, 4.35, 8.83], [-4.62, 7.64, 8.87], [-4.62, 6.52, 10.44], [-6.15, 5.43, 10.41], [-6.15, 4.35, 11.95], [-4.62, 7.62, 11.96], [-4.61, 6.53, 13.49], [-6.15, 5.44, 13.49], [-6.15, 4.35, 15.03], [-4.61, 7.61, 15.03], [-4.61, 6.53, 16.57], [-6.15, 5.44, 16.57], [-6.15, 4.35, 18.1], [-4.61, 7.61, 18.1], [-4.61, 6.53, 19.64], [-6.14, 5.44, 19.64], [-6.12, 4.35, 21.16], [-4.6, 7.63, 21.18], [-4.58, 6.55, 22.73], [-6.08, 5.43, 22.7], [-5.98, 4.31, 24.19], [-4.56, 7.7, 24.17], [-4.62, 10.65, 7.6], [-6.15, 9.83, 7.36], [-6.15, 8.7, 8.83], [-4.62, 11.99, 8.87], [-4.62, 10.87, 10.44], [-6.15, 9.79, 10.41], [-6.15, 8.7, 11.95], [-4.62, 11.97, 11.96], [-4.61, 10.88, 13.49], [-6.15, 9.79, 13.49], [-6.15, 8.7, 15.03], [-4.61, 11.96, 15.03], [-4.61, 10.88, 16.57], [-6.15, 9.79, 16.57], [-6.15, 8.7, 18.1], [-4.61, 11.96, 18.1], [-4.61, 10.88, 19.64], [-6.15, 9.79, 19.65], [-6.14, 8.71, 21.21], [-4.6, 11.99, 21.18], [-4.6, 10.93, 22.72], [-6.13, 9.84, 22.75], [-6.11, 8.71, 24.29], [-4.48, 11.91, 24.33], [-1.54, 6.3, 7.6], [-3.08, 5.48, 7.36], [-3.08, 4.35, 8.83], [-1.54, 7.64, 8.87], [-1.54, 6.52, 10.44], [-3.08, 5.43, 10.41], [-3.08, 4.35, 11.95], [-1.54, 7.62, 11.96], [-1.54, 6.53, 13.49], [-3.08, 5.44, 13.49], [-3.08, 4.35, 15.03], [-1.54, 7.61, 15.03], [-1.54, 6.53, 16.57], [-3.08, 5.44, 16.57], [-3.08, 4.35, 18.1], [-1.54, 7.61, 18.1], [-1.53, 6.53, 19.65], [-3.06, 5.44, 19.63], [-3.05, 4.34, 21.15], [-1.53, 7.63, 21.19], [-1.56, 6.54, 22.76], [-3.06, 5.47, 22.64], [-3.01, 4.36, 24.1], [-1.68, 7.65, 24.3], [-1.54, 10.65, 7.6], [-3.08, 9.83, 7.36], [-3.08, 8.7, 8.83], [-4.62, 3.29, 8.87], [-1.54, 10.87, 10.44], [-3.08, 9.79, 10.41], [-3.08, 8.7, 11.95], [-4.62, 3.27, 11.96], [-4.61, 2.18, 13.49], [-3.08, 9.79, 13.49], [-3.08, 8.7, 15.03], [-4.61, 3.26, 15.03], [-4.61, 2.18, 16.57], [-3.08, 9.79, 16.57], [-3.08, 8.7, 18.1], [-4.61, 3.26, 18.1], [-4.6, 2.17, 19.64], [-3.07, 9.8, 19.62], [-3.07, 8.71, 21.13], [-4.58, 3.27, 21.18], [-4.56, 2.19, 22.72], [-3.05, 9.9, 22.58], [-3.12, 8.87, 24.06], [-4.47, 3.24, 24.28], [-7.69, 6.3, 7.6], [-0.0, 1.13, 7.36], [-0.0, 0.0, 8.83], [-7.69, 7.64, 8.87], [-7.69, 6.52, 10.44], [-0.0, 1.08, 10.41], [-0.0, 0.0, 11.95], [-7.69, 7.62, 11.96], [-7.69, 6.53, 13.49], [0.0, 1.09, 13.49], [-9.23, 4.35, 15.03], [-7.69, 7.61, 15.03], [-7.69, 6.53, 16.57], [0.0, 1.09, 16.57], [-9.23, 4.35, 18.1], [-7.69, 7.61, 18.1], [-7.68, 6.53, 19.65], [0.01, 1.08, 19.66], [3.08, 8.69, 21.2], [-7.68, 7.59, 21.2], [-7.66, 6.45, 22.73], [0.02, 1.01, 22.8], [-6.13, 12.96, 24.38], [-7.65, 7.62, 24.11], [1.53, 6.3, 7.6], [-0.0, 5.48, 7.36], [-0.0, 4.35, 8.83], [1.54, 7.64, 8.87], [1.54, 6.52, 10.44], [-0.0, 5.43, 10.41], [-0.0, 4.35, 11.95], [1.54, 7.62, 11.96], [1.54, 6.53, 13.49], [0.0, 5.44, 13.49], [0.0, 4.35, 15.03], [1.54, 7.61, 15.03], [1.54, 6.53, 16.57], [0.0, 5.44, 16.57], [0.0, 4.35, 18.1], [1.54, 7.61, 18.1], [1.54, 6.52, 19.65], [0.0, 5.43, 19.65], [0.0, 4.34, 21.2], [1.54, 7.61, 21.2], [1.53, 6.52, 22.75], [-0.02, 5.46, 22.73], [0.06, 4.35, 24.26], [1.51, 7.48, 24.35], [-1.54, 1.95, 7.6], [-0.0, 9.83, 7.36], [-0.0, 8.7, 8.83], [-1.54, 3.29, 8.87], [-1.54, 2.17, 10.44], [-0.0, 9.79, 10.41], [-0.0, 8.7, 11.95], [-1.54, 3.27, 11.96], [-1.54, 2.18, 13.49], [0.0, 9.79, 13.49], [0.0, 8.7, 15.03], [-1.54, 3.26, 15.03], [-1.54, 2.18, 16.57], [0.0, 9.79, 16.57], [0.0, 8.7, 18.1], [-1.54, 3.26, 18.1], [-1.53, 2.17, 19.65], [0.01, 9.78, 19.64], [0.01, 8.69, 21.18], [-1.52, 3.23, 21.2], [-1.5, 2.13, 22.77], [0.02, 9.77, 22.73], [-0.13, 8.65, 24.22], [-1.5, 3.29, 24.22], [-0.25, 1.42, 35.89], [-7.55, 7.4, 35.24], [-0.43, 2.78, 33.72], [-7.74, 8.76, 32.96], [-0.24, 1.42, 31.37], [-7.55, 7.41, 30.63], [-0.42, 2.79, 29.05], [-7.75, 8.79, 28.32], [-0.24, 1.51, 26.79], [-7.5, 7.4, 26.08], [-4.86, 3.59, 35.89], [-2.93, 5.23, 35.24], [-5.05, 4.96, 33.72], [-3.13, 6.59, 32.96], [-4.86, 3.6, 31.37], [-2.93, 5.22, 30.62], [-5.04, 4.95, 29.01], [-3.15, 6.64, 28.37], [-4.88, 3.55, 26.65], [-2.87, 5.25, 26.21], [-6.01, 11.75, 35.89], [-7.16, 4.68, 35.24], [-9.28, 4.41, 33.72], [-7.36, 6.04, 32.96], [-6.01, 11.75, 31.37], [-7.15, 4.67, 30.6], [-9.28, 4.41, 29.03], [-7.35, 6.01, 28.32], [-5.98, 11.64, 26.86], [-7.3, 4.63, 26.03], [-1.4, 9.58, 35.89], [-2.55, 2.51, 35.24], [-4.66, 2.24, 33.72], [-2.74, 3.87, 32.96], [-1.4, 9.58, 31.37], [-2.56, 2.52, 30.63], [-4.68, 2.21, 29.02], [-2.75, 3.81, 28.28], [-1.4, 9.57, 26.78], [-2.6, 2.57, 25.94], [-5.63, 9.03, 35.89], [-3.7, 10.66, 35.24], [-5.82, 10.39, 33.72], [-6.97, 3.32, 32.96], [-5.63, 9.04, 31.37], [-3.7, 10.66, 30.62], [-5.82, 10.41, 29.08], [-6.95, 3.32, 28.31], [-5.66, 9.07, 26.75], [-3.73, 10.62, 25.88], [-1.01, 6.86, 35.89], [0.91, 8.49, 35.24], [-1.2, 8.22, 33.72], [-2.36, 1.15, 32.96], [-1.01, 6.86, 31.37], [0.91, 8.49, 30.61], [-1.19, 8.23, 29.02], [-2.37, 1.21, 28.3], [-1.02, 6.93, 26.68], [1.09, 8.53, 26.12], [-5.24, 6.31, 35.89], [-3.32, 7.94, 35.24], [-5.43, 7.67, 33.72], [-3.51, 9.31, 32.96], [-5.24, 6.32, 31.37], [-3.32, 7.96, 30.61], [-5.44, 7.66, 29.03], [-3.52, 9.28, 28.28], [-5.27, 6.25, 26.76], [-3.36, 7.81, 26.04], [-0.63, 4.14, 35.89], [1.3, 5.77, 35.24], [-0.82, 5.5, 33.72], [1.1, 7.13, 32.96], [-0.63, 4.14, 31.37], [1.28, 5.77, 30.62], [-0.83, 5.5, 29.02], [1.09, 7.1, 28.31], [-0.59, 4.15, 26.74], [1.27, 5.88, 25.92]], "largest_force_eV_per_A": 0.068}, "notes_on_the_results": {"warnings": ["Alone, the slab of SiC has states deep in its gap, as a face that isn't fully reconstructed does. Its bare levels, the dipole and the work may therefore be far from a real surface's, and so may the line-up where the crystals hardly bond."]}, "run_times": ["structure search with the learned potential PET-MAD and D3 (248 atoms): 860 s on 16 vCPUs (AMD EPYC).", "r²SCAN+rVV10 potentials and edges of a bulk crystal in our DFT code (2 atoms): 6 s on 16 vCPUs (Intel Xeon).", "HSE06 band edges of a bulk crystal in our DFT code (2 atoms): 8 s on 16 vCPUs (Intel Xeon).", "r²SCAN+rVV10 relaxation of a slab in our DFT code, 3 runs (80 to 248 atoms): 44 to 1,564 s each on 16 vCPUs (Intel Xeon).", "r²SCAN+rVV10 single point of a slab in our DFT code (248 atoms): 264 s on 60 vCPUs (AMD EPYC).", "r²SCAN+rVV10 single point of a slab in our DFT code, 2 runs (80 to 168 atoms): 73 to 178 s each on 16 vCPUs (Intel Xeon)."]}